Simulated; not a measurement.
{"title": "Ordered monolayers of R–Si(OH)₃ (R = 1H,1H,2H,2H-perfluorodecyl) on α-quartz SiO₂(0001) with 9.7 geminal silanols per nm²", "method": "Plane-wave PAW DFT in VASP 6.6.1, at 0 K with no vibrations. rev-vdW-DF2 relaxed the structures, and r²SCAN+rVV10, optB88-vdW and BEEF-vdW are single points on those. The three vdW-DFs use VASP's recommended PAW datasets at 500 eV, and r²SCAN+rVV10 harder ones at 600 eV. The single points have real-space projectors, a dipole correction and on a metal a finer mesh of k-points than the relaxations. Smearing is Gaussian, of 0.15 eV on a metal and otherwise 0.03, and energies are extrapolated to none. At each density, rigid molecules with extended chains were packed from random starts, the learned potential PET-MAD-S with D3 relaxed and varied the best of those, and DFT relaxed the lowest few. The free molecule is the lowest of up to four conformers, with its chain extended.", "known_errors": "This kind of calculation missed our marks against measured monolayers, each of which was compared at its measured density, or else at the one with the lowest energy per molecule. For 33 layers the change of work function was off by 0.5 to 0.6 eV (69 to 87%, by the functional), mostly too negative, which is about as poor as guessing one value. Only 8 of those were measured from a clean face, and there rev-vdW-DF2 was off by 0.4 eV (56%). The tilts of 22 were off by 23° (109%), mostly too large. The thicknesses of 13 were off by 18%, and the densities of 18 by 19%, both mostly too small. The energies are unchecked. A second, harder search of 55 random layers found a packing over 0.1 eV lower for 3 of them, by up to 0.3 eV (16%). It moved their changes of work function, which depend strongly on the packing, by about 0.14 eV (12%) on average, and by up to 1.6 eV. Finer k-points moved 16 layers' energies by at most 0.02 eV (0.3% on average). The layer is a perfect crystal with at most three molecules in its cell, on a flat face. So small a cell can space the heads unevenly, which overstates a layer's crowding. A real layer has disordered chains, domains and pinholes, and may rebuild the face, as thiolates do on Cu, Ag and Au by binding adatoms. The search started from the stated form of the head, with acidic protons free to move, so another form may be lower. No barrier to forming the layer, or to its falling apart, was calculated. The energies leave out the entropy that a gas loses on binding, and any solvent, so they don't by themselves say which density forms. Its silanols aren't condensed with each other, as a real silane layer's partly are.", "face": {"name": "α-quartz SiO₂(0001) with 9.7 geminal silanols per nm²", "made": "The slab was cut from the bulk crystal, with five planes of Si. Its lowest layers are held at the bulk's places, and their cut bonds are capped with OH. Its top was annealed with the learned potential PET-MAD-S 1.6, and r²SCAN+rVV10 then chose among several forms. It keeps the lattice constants of r²SCAN+rVV10, and was relaxed again in each layer's own cell."}, "molecule": {"formula": "C₁₀H₇F₁₇O₃Si", "smiles": "O[Si](O)(O)CCC(F)(F)C(F)(F)C(F)(F)C(F)(F)C(F)(F)C(F)(F)C(F)(F)C(F)(F)F", "R": "1H,1H,2H,2H-perfluorodecyl"}, "equation": "O–H* + R–Si(OH)₃ → O–Si(OH)₂R* + H₂O", "notation": "* marks what is on the face, and a negative energy is downhill from the clean face and the gas. A tilt is from the face's normal, and the thickness runs from the clean face's highest atom to each molecule's highest, both other than H, and is averaged over the cell's molecules. The change of work function is that of the vacuum level over the face, against that under the slab. It leaves out band bending.", "layers": [{"molecules_per_nm²": 3.25, "area_per_molecule_Å²": 30.8, "molecules_in_the_cell": 2, "k_points": "2×4", "energy_of_the_equation_per_molecule_eV": {"rev-vdW-DF2": -0.78, "r²SCAN+rVV10": -1.03, "optB88-vdW": -1.4, "BEEF-vdW": -0.76}, "energy_per_area_in_rev-vdW-DF2_eV_per_nm²": -2.5, "change_of_work_function_eV": {"rev-vdW-DF2": 1.37, "r²SCAN+rVV10": 1.41, "optB88-vdW": 1.38, "BEEF-vdW": 1.38}, "tilt_of_each_tail_degrees": [36, 35], "thickness_Å": 13.0, "gauche_bonds_within_the_cell's_tails": 1, "each_molecule's_bonds_to_the_face_Å": ["Si–O 1.70", "Si–O 1.71"], "packings_relaxed_with_the_potential": 80, "DFT's_other_packings_above_it_eV_per_molecule": [0.0, 0.04]}, {"molecules_per_nm²": 2.44, "area_per_molecule_Å²": 41.0, "molecules_in_the_cell": 1, "k_points": "2×4", "energy_of_the_equation_per_molecule_eV": {"rev-vdW-DF2": -0.99, "r²SCAN+rVV10": -1.26, "optB88-vdW": -1.61, "BEEF-vdW": -0.94}, "energy_per_area_in_rev-vdW-DF2_eV_per_nm²": -2.4, "change_of_work_function_eV": {"rev-vdW-DF2": 0.87, "r²SCAN+rVV10": 0.9, "optB88-vdW": 0.88, "BEEF-vdW": 0.87}, "tilt_of_each_tail_degrees": [56], "thickness_Å": 10.5, "gauche_bonds_within_the_cell's_tails": 0, "each_molecule's_bonds_to_the_face_Å": ["Si–O 1.69"], "packings_relaxed_with_the_potential": 80, "DFT's_other_packings_above_it_eV_per_molecule": [0.02, 0.1]}], "between_the_densities": {"molecules_per_nm²_with_the_lowest_energy_per_molecule": {"rev-vdW-DF2": 2.44, "r²SCAN+rVV10": 2.44, "optB88-vdW": 2.44, "BEEF-vdW": 2.44}, "one_density_is_within_0.05_eV_of_the_lowest_in_every_method": true, "energy_of_each_added_molecule_eV": {"from 2.44 to 3.25 per nm²": {"rev-vdW-DF2": -0.2, "r²SCAN+rVV10": -0.3, "optB88-vdW": -0.8, "BEEF-vdW": -0.2}}, "note": "An added molecule's energy is a small difference between two layers, which magnifies their errors several times."}, "structure_of_one_layer": {"molecules_per_nm²": 3.25, "cell_Å": [[-12.878, -0.0, 0.0], [0.92, -4.78, 0.0], [0.0, 0.0, 42.0]], "atoms_Å": ["Si 0.43 -2.22 2.10 held", "O -11.48 -1.08 2.70 held", "O 0.05 -3.24 3.29 held", "Si -1.21 -4.04 3.89 held", "O -9.95 -2.28 4.52", "O -1.87 -3.25 5.14", "Si -10.23 -3.32 5.75", "O -11.69 -3.15 6.46", "O -9.09 -3.08 6.88", "Si -12.39 -2.12 7.52", "O -11.26 -1.05 8.00", "O -8.20 -4.59 8.89", "Si -1.24 -3.80 9.44", "O -11.66 -3.15 1.00 held", "H -11.95 -4.08 1.01 held", "O -0.74 -1.32 1.44 held", "H -1.64 -1.59 1.19 held", "O -10.55 -4.22 10.06", "H -11.51 -4.45 10.19", "O -10.14 -1.73 10.41", "H -10.33 -2.70 10.19", "Si -4.17 -0.62 2.10 held", "O -2.28 -4.27 2.70 held", "O -4.55 -1.65 3.29 held", "Si -5.81 -2.45 3.89 held", "O -1.68 -0.72 4.44", "O -6.47 -1.61 5.14", "Si -1.92 -1.72 5.69", "O -3.38 -1.56 6.39", "O -0.76 -1.40 6.78", "Si -4.03 -0.61 7.54", "O -1.92 -4.43 8.09", "O -0.08 -2.80 8.89", "Si -5.81 -2.28 9.40", "O -3.38 -1.56 1.00 held", "H -3.68 -2.48 1.01 held", "O -4.42 -4.51 1.44 held", "H -5.32 -4.77 1.19 held", "O -2.46 -3.09 10.27", "H -3.40 -3.37 10.09", "O -1.32 0.02 10.48", "Si -7.85 -3.81 2.10 held", "O -6.88 -2.67 2.70 held", "O -9.15 -0.06 3.29 held", "Si -10.41 -0.85 3.89 held", "O -5.32 -3.87 4.49", "O -11.11 -0.03 5.11", "Si -6.47 -0.10 5.75", "O -6.98 -4.63 6.48", "O -4.36 -4.62 6.85", "Si -7.77 -3.72 7.58", "O -6.82 -2.53 8.14", "O -4.55 -1.42 8.84", "Si -10.49 -0.56 9.36", "O -7.06 -4.74 1.00 held", "H -8.28 -0.89 1.01 held", "O -9.02 -2.91 1.44 held", "H -9.92 -3.18 1.19 held", "O -6.57 -1.40 10.56", "O -5.08 -3.62 9.98", "H -5.48 -4.49 10.24", "Si -7.04 -1.66 12.17", "O -7.60 -0.26 12.74", "O -8.15 -2.89 12.15", "C -5.52 -2.14 13.11", "C -5.76 -2.43 14.60", "C -4.49 -2.87 15.30", "F -3.91 -3.95 14.64", "F -3.53 -1.88 15.31", "C -4.80 -3.30 16.76", "F -5.49 -2.29 17.36", "F -5.64 -4.39 16.64", "C -3.67 -3.78 17.75", "F -4.33 -4.52 18.69", "F -2.81 -4.59 17.06", "C -2.82 -2.72 18.53", "F -3.66 -1.85 19.15", "F -2.03 -2.05 17.64", "C -1.89 -3.35 19.65", "F -1.01 -4.19 19.03", "F -2.67 -4.05 20.52", "C -1.07 -2.32 20.50", "F -0.25 -1.61 19.66", "F -1.94 -1.46 21.11", "C -0.19 -2.96 21.63", "F 0.72 -3.79 21.04", "F -0.99 -3.69 22.47", "C 0.60 -1.96 22.53", "F 1.38 -2.69 23.37", "F 1.39 -1.15 21.80", "F -0.24 -1.21 23.27", "H -8.37 0.29 12.48", "H -9.04 -2.61 11.84", "H -5.08 -3.02 12.63", "H -4.80 -1.32 13.00", "H -6.50 -3.24 14.72", "H -6.14 -1.54 15.12", "Si -1.46 -0.27 12.16", "O -1.87 1.06 13.00", "O -2.60 -1.44 12.30", "C 0.23 -0.74 12.76", "C 0.22 -1.02 14.27", "C 1.61 -1.42 14.75", "F 2.03 -2.58 14.11", "F 2.53 -0.44 14.42", "C 1.66 -1.68 16.29", "F 1.08 -0.61 16.91", "F 0.89 -2.79 16.53", "C 3.08 -1.89 16.91", "F 3.67 -2.96 16.29", "F 3.83 -0.78 16.65", "C 3.09 -2.14 18.47", "F 2.34 -3.25 18.73", "F 2.52 -1.06 19.07", "C 4.52 -2.34 19.08", "F 5.28 -1.25 18.76", "F 5.07 -3.45 18.52", "C 4.57 -2.51 20.64", "F 4.05 -1.39 21.22", "F 3.79 -3.58 20.98", "C 6.00 -2.73 21.23", "F 6.80 -1.67 20.90", "F 6.55 -3.86 20.69", "C 6.05 -2.88 22.79", "F 7.33 -3.17 23.14", "F 5.69 -1.73 23.39", "F 5.25 -3.87 23.22", "H -2.75 1.50 13.00", "H -2.62 -2.04 11.51", "H 0.59 -1.62 12.21", "H 0.93 0.09 12.55", "H -0.46 -1.84 14.54", "H -0.08 -0.13 14.84"]}, "run_times": ["rev-vdW-DF2 relaxation of a molecule in VASP, with the learned potential PET-MAD-S choosing the steps, 2 runs (38 atoms): 879 to 1,079 s each on 32 vCPUs (AMD EPYC).", "single points of a molecule in VASP, in rev-vdW-DF2, optB88-vdW, BEEF-vdW (38 atoms): 2,614 s on 32 vCPUs (AMD EPYC).", "single points of a molecule in VASP, in r²SCAN+rVV10 (38 atoms): 759 s on 32 vCPUs (AMD EPYC).", "rev-vdW-DF2 relaxation of a molecule in VASP, with the learned potential PET-MAD-S choosing the steps (3 atoms): 206 s on 8 vCPUs (AMD EPYC).", "single points of a molecule in VASP, in rev-vdW-DF2, optB88-vdW, BEEF-vdW (3 atoms): 410 s on 8 vCPUs (AMD EPYC).", "single points of a molecule in VASP, in r²SCAN+rVV10 (3 atoms): 295 s on 8 vCPUs (AMD EPYC).", "search over packings with the learned potential PET-MAD-S and D3 (133 atoms): 1,345 s on 32 vCPUs (AMD EPYC).", "rev-vdW-DF2 relaxation in VASP, with the learned potential PET-MAD-S choosing the steps, 9 runs (63 to 133 atoms): 615 to 4,254 s each on 32 vCPUs (AMD EPYC, Intel Xeon).", "single points in VASP, in rev-vdW-DF2, optB88-vdW, BEEF-vdW, 3 runs (63 to 133 atoms): 762 to 1,343 s each on 32 vCPUs (AMD EPYC).", "single points in VASP, in r²SCAN+rVV10, 4 runs (42 to 133 atoms): 710 to 1,548 s each on 32 vCPUs (AMD EPYC, Intel Xeon).", "single points in VASP, in rev-vdW-DF2, with spin, 2 runs (77 to 133 atoms): 466 to 854 s each on 32 vCPUs (AMD EPYC, Intel Xeon).", "search over packings with the learned potential PET-MAD-S and D3 (77 atoms): 671 s on 16 vCPUs (AMD EPYC).", "rev-vdW-DF2 relaxation in VASP, with the learned potential PET-MAD-S choosing the steps, 2 runs (42 atoms): 1,125 to 2,498 s each on 16 vCPUs (AMD EPYC).", "single points in VASP, in rev-vdW-DF2, optB88-vdW, BEEF-vdW (42 atoms): 574 s on 16 vCPUs (AMD EPYC)."]}